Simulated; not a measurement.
{"step": "SiH* → H* + Si*", "face": "ZrSi₂(021)", "method": "r²SCAN+rVV10 single points in two plane-wave PAW programs, our DFT code and VASP 6.6.1 (at 600 eV, mostly on its GW or hard potentials, with real-space projectors and from a rough start in RPBE), on a saddle and the minima on its two sides, as rev-vdW-DF2 made them from a learned potential's path. They share the slab of 54 atoms, the k-mesh and the smearing. Both values are without spin, so that they can be compared. rev-vdW-DF2 found no moment at the saddle, though r²SCAN may have a lower, magnetic state. The minima needn't be the lowest states of the reactants and products, and a star marks what is adsorbed. This tests the programs, and says nothing of the functional's own error.", "bonded": {"before": "Si to 2 Si and 2 Zr; H to 1 Zr", "top": "Si to 2 Si and 2 Zr; H to 1 Zr", "after": "Si to 2 Si and 2 Zr; H to 1 Si and 1 Zr"}, "top_above_the_minimum_before_it_eV": {"our DFT code": 0.296, "VASP": 0.299, "difference": "0.003 eV, 1.0% of their mean size"}, "top_above_the_minimum_after_it_eV": {"our DFT code": 0.202, "VASP": 0.202, "difference": "0.000 eV, 0.0% of their mean size"}, "run_times": ["r²SCAN+rVV10 single point on a slab in our DFT code, with a search for lower electronic states, 3 runs (56 atoms): 38 to 50 s each on 16 vCPUs (AMD EPYC)."]}